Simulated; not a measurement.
{"material": "Pm-3m LaAlO₃(110) on Pca2₁ Bi₂MoO₆(120)", "family": "junctions of semiconductors and insulators", "design": {"substrate": "Bi2MoO6", "film": "LaAlO3 Pm-3m", "fit": 1}, "method": "One abrupt interface between two stoichiometric slabs in vacuum, at 0 K, with the film strained to the substrate. Indices are on the axes of each space group's standard setting. Each crystal was relaxed beforehand in r²SCAN+rVV10 in VASP. The learned potential PET-MAD ranked its faces and endings, and with D3 chose the arrangement, and but for magnetic metals and some other magnets set the film's thinning and inner displacements and each slab's far face, which DFT holds as they are. r²SCAN+rVV10 in our DFT code (PAW, 480 eV, dipole correction) relaxed up to 6 Å on each side of the interface, and the same atoms of each slab alone, for up to three pairs of endings. The values are those of the pair with the highest work of separation less the cost of its two cuts, which is the potential's less what the bare slabs gain in DFT. Band edges are those of the unstrained bulk crystals in HSE06, plus any spin–orbit shift from r²SCAN in VASP, lined up by the atoms' potentials in each slab's middle, and followed to the interface along any field there.", "check_against_measurements": {"summary": "The valence offsets were compared with published measurements on 103 pairs, whatever face was measured, and the conduction offsets on 40, many of them derived from measured gaps. They were 0.91 and 0.93 eV off (root mean square). Half of the valence offsets were within 0.38 eV, but 19 missed by over 1 eV, and the worst by 3.9 eV. Sorted afterwards, those with a face that is said to be made neutral by a partly filled plane, or with a warning of a field, did no better than predicting no change, and those with a gap of over 6 eV were about 1.2 eV off. The work and the dipole are unchecked. About a fifth of the library was added after this comparison: most of its magnets, ordered alloys and semimetals, every crystal of over 24 atoms, and those with Pr, Nd or a noble gas.", "properties": {"valence offset": {"bar": "missed, with a mean error in a change of 0.92 eV, against a bar of 0.35 and 1.76 for predicting no change", "least_change_taken_as_resolved": "0.95 eV"}, "conduction offset": {"bar": "missed, with a mean error in a change of 0.70 eV, against a bar of 0.35 and 1.42 for predicting no change", "least_change_taken_as_resolved": "0.95 eV"}}}, "warnings": ["Only those faces of Bi₂MoO₆ that have small cells were tried, so it may have one of lower energy.", "Nothing tests how far the two crystals would react in time, or whether this interface could be grown. Other faces, endings or oxygen contents can give very different values."], "caution": "Some of these results are doubtful; see the notes after them.", "substrate": {"formula": "Bi2MoO6", "space_group": "Pca2_1", "lattice_lengths_A": [5.474, 16.184, 5.473], "face": "(120)", "cells_in_the_ending": 1, "outer_planes_before_relaxing": "O₂, Mo at 1.0 Å, Bi₂O at 1.7 Å, O₇ at 2.1 Å (the cut goes through a plane of O₉, and leaves it partly filled, with O₂)", "on_the_relaxed_bare_face": "each element's outermost atom lies at a depth of 0.0 Å for O, 1.3 Å for Mo and 2.2 Å for Bi", "hse06_gap_eV": 3.05, "r2scan_rvv10_gap_without_spin_orbit_coupling_eV": 2.25, "spin_orbit_coupling_included": true, "bare_ionisation_energy_eV": 7.46, "bare_electron_affinity_eV": 4.42}, "film": {"formula": "LaAlO3", "space_group": "Pm-3m", "lattice_lengths_A": [3.775, 3.775, 3.775], "face": "(110)", "cells_in_the_ending": 1, "outer_planes_before_relaxing": "O, LaAlO at 1.3 Å, O₂ at 2.7 Å (the cut goes through a plane of O₂, and leaves it partly filled, with O)", "on_the_relaxed_bare_face": "each element's outermost atom lies at a depth of 0.0 Å for O, 0.9 Å for La and 1.1 Å for Al", "note": "The lattice lengths are the unstrained crystal's, and the bare levels the strained film's.", "hse06_gap_eV": 4.87, "r2scan_rvv10_gap_without_spin_orbit_coupling_eV": 4.0, "spin_orbit_coupling_included": true, "bare_ionisation_energy_eV": 7.25, "bare_electron_affinity_eV": 2.38}, "fit": "5 cells of LaAlO₃(110) on 1 of Bi₂MoO₆(120), with [1-10] along [001], in 106.9 Å² and 319 atoms; the film is strained by +3.5% and +2.5% in the plane and −1.3% along its normal", "values": {"valence_offset_eV": -0.35, "conduction_offset_eV": 1.48, "work_of_separation_J_per_m2": 1.25, "shortest_distance_across_A": 1.87, "interface_dipole_eV": -0.56, "alignment": "straddling (type I), with the lower conduction edge in Bi₂MoO₆ and the higher valence edge in Bi₂MoO₆"}, "standard_errors": {}, "definitions": {"valence_offset_eV": "The film's valence edge less the substrate's.", "conduction_offset_eV": "The film's conduction edge less the substrate's.", "work_of_separation_J_per_m2": "The energy to part the interface into two relaxed slabs, with the film still strained.", "shortest_distance_across_A": "The shortest distance between an atom of the substrate and one of the film.", "interface_dipole_eV": "How far joining raises the film's levels against the substrate's, from where a common vacuum level puts them."}, "search": ["the learned potential PET-MAD, with D3's dispersion, relaxed 32 placings of 2 pairs of endings, and has a work of separation of 1.35 J/m² for this one", "Bi₂MoO₆ ends, before relaxing and in one cell of its face, in O₂, Mo at 1.0 Å, Bi₂O at 1.7 Å, O₇ at 2.1 Å (the cut goes through a plane of O₉, and leaves it partly filled, with O₂)", "LaAlO₃ ends, before relaxing and in one cell of its face, in O, LaAlO at 1.3 Å, O₂ at 2.7 Å (the cut goes through a plane of O₂, and leaves it partly filled, with O)"], "other_endings": ["in the same DFT with Bi₂MoO₆ ending in O₂, Bi at 0.4 Å, Mo at 1.0 Å, BiO at 1.7 Å (the cut goes through a plane of O₉, and leaves it partly filled, with O₂), which ranks 0.45 J/m² behind: valence offset −0.44 eV, conduction offset +1.39 eV, dipole −0.44 eV and work of separation 0.76 J/m², with a bare ionisation energy of 7.26 eV for Bi₂MoO₆ and Al–O nearest across (its joined cell's furthest atom, of O, moved 1.51 Å; less sure, for a rearranged joined cell)"], "bonding": "shortest distance across 1.87 Å (Al–O, the film's atom first); contacts within 1.17 times their covalent radii and 0.7 Å of both atoms' shortest: Al–O 1.9 per nm² at 1.87–1.98 Å, O–Mo 0.9 per nm² at 1.94 Å, O–Bi 2.8 per nm² at 2.16–2.21 Å, La–O 5.6 per nm² at 2.37–2.68 Å", "structure": {"cell_A": [[5.473, 0.0, 0.0], [0.0, 19.539, 0.0], [0.0, 0.0, 51.84]], "symbols": "O O Mo Bi Bi O O O O O O O O Bi Bi O O Mo Mo O Bi O Bi O O O O O O O O O O Bi Bi Mo Mo Bi Bi O O O O O O O O O O Bi Bi O O Mo Mo O Bi O Bi O O O O O O O O O O Bi Bi Mo Mo Bi Bi O O O O O O O O O O Bi Bi O O Mo Mo O Bi O Bi O O O O O O O O O O Bi Bi Mo Mo Bi Bi O O O O O O O O O O Bi Bi O O Mo Mo O Bi O Bi O O O O O O O O Bi Bi Mo O O O La Al O O O La Al O O O La Al O O O La Al O O O La Al O O O La Al O O O La Al O O O La Al O O O La Al O O O La Al O O O La Al O O O La Al O O O La Al O O O La Al O O O La Al O O O La Al O O O La Al O O O La Al O O O La Al O O O La Al O O O La Al O O O La Al O O O La Al O O O La Al O O O La Al O O O La Al O O O La Al O O O La Al O O O La Al O O O La Al O O O La Al O O O La Al O O O La Al O O O La Al O O O La Al O O", "substrate_atoms": 144, "positions_from_the_learned_potential_A": [[3.65, 7.04, 7.31], [0.16, 5.18, 6.76], [5.08, 6.28, 7.95], [2.81, 11.96, 8.93], [0.2, 2.27, 8.75], [0.63, 7.69, 8.46], [0.79, 13.96, 8.62], [3.6, 3.03, 9.02], [1.78, 5.24, 8.93], [1.47, 10.36, 9.1], [4.47, 0.55, 9.24], [1.57, 0.43, 9.12], [4.08, 10.3, 9.19], [2.61, 8.44, 9.22], [0.21, 18.34, 9.48], [4.46, 5.44, 9.5], [4.04, 15.3, 9.54], [2.77, 4.37, 10.01], [5.34, 14.27, 10.06], [1.31, 3.13, 10.55], [2.8, 0.66, 10.87], [1.83, 12.81, 10.81], [5.44, 10.23, 10.88], [1.53, 8.38, 11.21], [4.36, 18.23, 11.23], [1.62, 18.22, 11.19], [4.28, 8.36, 11.27], [4.47, 12.76, 10.64], [0.66, 15.28, 11.35], [4.13, 3.13, 11.51], [2.78, 5.42, 11.49], [0.52, 1.04, 11.81], [3.26, 10.81, 11.86], [2.86, 16.43, 11.8], [0.1, 6.64, 11.77], [2.79, 12.48, 12.33], [0.07, 2.75, 12.45], [2.8, 8.71, 13.01], [0.03, 18.65, 13.07], [0.58, 4.41, 13.01], [3.45, 14.11, 12.83], [0.51, 9.78, 13.41], [1.47, 12.21, 13.45], [3.34, 19.48, 13.45], [2.03, 2.37, 13.52], [1.55, 6.95, 13.53], [4.35, 16.72, 13.55], [1.61, 16.67, 13.61], [4.28, 6.89, 13.62], [2.75, 5.15, 13.89], [0.08, 14.91, 13.91], [4.77, 2.1, 13.91], [4.2, 11.83, 14.0], [2.84, 1.27, 14.65], [0.1, 11.0, 14.74], [1.47, 0.44, 15.39], [2.81, 16.9, 15.48], [2.03, 10.17, 15.48], [0.02, 7.12, 15.5], [1.55, 5.38, 15.78], [4.35, 15.14, 15.78], [1.61, 15.09, 15.85], [4.28, 5.32, 15.86], [4.77, 9.9, 15.88], [0.6, 12.32, 15.95], [4.2, 0.06, 15.95], [3.25, 2.49, 15.99], [0.6, 17.61, 16.22], [3.25, 7.83, 16.29], [2.81, 13.27, 16.34], [0.02, 3.49, 16.35], [2.84, 9.52, 16.93], [0.1, 19.22, 17.0], [2.75, 5.72, 17.58], [0.08, 15.47, 17.59], [0.51, 1.38, 17.64], [3.34, 11.13, 17.71], [0.51, 6.71, 17.94], [1.47, 9.14, 17.98], [3.34, 16.42, 17.98], [2.03, 18.84, 18.05], [1.55, 3.88, 18.07], [4.35, 13.65, 18.08], [1.61, 13.6, 18.15], [4.28, 3.82, 18.15], [2.75, 2.08, 18.43], [0.08, 11.84, 18.44], [4.77, 18.57, 18.44], [4.2, 8.77, 18.54], [2.84, 17.74, 19.19], [0.1, 7.93, 19.28], [1.47, 16.91, 19.93], [2.81, 13.83, 20.02], [2.03, 7.1, 20.02], [0.02, 4.05, 20.04], [1.55, 2.31, 20.31], [4.35, 12.07, 20.32], [1.63, 12.05, 20.47], [4.32, 2.23, 20.32], [4.78, 6.84, 20.44], [0.6, 9.26, 20.47], [4.18, 16.42, 20.47], [3.31, 18.96, 20.51], [0.66, 14.6, 21.2], [3.34, 4.73, 20.66], [2.81, 10.22, 21.0], [5.47, 0.34, 20.72], [2.88, 6.37, 21.38], [5.38, 16.17, 21.75], [2.85, 2.56, 22.07], [0.15, 12.3, 22.2], [0.39, 17.9, 22.1], [3.31, 7.89, 22.36], [0.74, 3.45, 23.24], [1.51, 5.73, 22.31], [3.19, 13.4, 22.93], [1.54, 15.93, 23.42], [1.62, 0.76, 22.65], [4.34, 10.49, 22.67], [1.56, 10.51, 22.77], [4.39, 0.83, 22.53], [2.63, 18.37, 22.99], [0.17, 8.75, 22.92], [4.34, 15.87, 23.14], [4.29, 5.48, 22.97], [2.28, 14.41, 24.12], [0.25, 5.08, 23.88], [0.95, 13.35, 24.56], [3.54, 10.69, 25.06], [2.22, 4.65, 25.36], [0.11, 0.92, 24.29], [1.29, 18.59, 24.75], [4.86, 9.06, 24.93], [2.24, 9.18, 25.75], [4.07, 18.8, 24.64], [4.89, 4.53, 25.44], [0.81, 6.68, 24.52], [3.03, 14.8, 25.66], [3.32, 2.24, 24.56], [3.08, 7.15, 25.33], [5.24, 17.21, 25.31], [3.3, 3.33, 25.91], [2.0, 6.8, 27.18], [2.12, 2.51, 27.07], [5.17, 2.77, 45.08], [0.66, 0.82, 44.15], [3.7, 2.77, 43.98], [3.51, 0.81, 44.05], [2.06, 2.76, 43.02], [4.78, 2.76, 42.54], [3.51, 0.82, 41.44], [0.82, 2.77, 41.47], [0.86, 0.81, 41.47], [5.05, 2.76, 40.03], [2.29, 2.76, 40.24], [0.83, 0.81, 38.82], [3.56, 2.77, 38.82], [3.56, 0.81, 38.82], [2.19, 2.77, 37.51], [4.93, 2.77, 37.51], [3.56, 0.81, 36.19], [0.83, 2.77, 36.19], [0.83, 0.81, 36.19], [4.93, 2.77, 34.87], [2.19, 2.77, 34.87], [0.83, 0.81, 33.55], [3.56, 2.77, 33.55], [3.56, 0.81, 33.55], [2.15, 2.67, 32.3], [4.9, 2.72, 32.23], [3.56, 0.84, 31.01], [0.83, 2.81, 30.94], [0.73, 0.76, 30.91], [5.01, 2.79, 29.59], [2.26, 2.6, 29.73], [0.75, 0.86, 28.36], [3.56, 2.65, 28.49], [3.72, 0.7, 28.49], [4.73, 2.61, 26.99], [5.17, 6.67, 45.08], [0.66, 4.72, 44.15], [3.7, 6.67, 43.98], [3.51, 4.72, 44.05], [2.06, 6.67, 43.02], [4.78, 6.67, 42.54], [3.51, 4.72, 41.44], [0.82, 6.67, 41.47], [0.86, 4.72, 41.47], [5.05, 6.67, 40.03], [2.29, 6.67, 40.24], [0.83, 4.72, 38.82], [3.56, 6.67, 38.82], [3.56, 4.72, 38.82], [2.19, 6.67, 37.51], [4.93, 6.67, 37.51], [3.56, 4.72, 36.19], [0.83, 6.67, 36.19], [0.83, 4.72, 36.19], [4.93, 6.67, 34.87], [2.19, 6.67, 34.87], [0.83, 4.72, 33.55], [3.56, 6.67, 33.55], [3.56, 4.72, 33.55], [2.11, 6.73, 32.32], [4.85, 6.68, 32.17], [3.56, 4.77, 30.88], [0.83, 6.66, 30.85], [0.9, 4.69, 31.07], [5.0, 6.42, 29.48], [2.35, 6.59, 29.78], [0.57, 4.91, 27.78], [3.45, 6.76, 28.36], [3.43, 4.55, 28.13], [4.62, 6.8, 26.94], [5.17, 10.58, 45.08], [0.66, 8.63, 44.15], [3.7, 10.58, 43.98], [3.51, 8.63, 44.05], [2.06, 10.58, 43.02], [4.78, 10.58, 42.54], [3.51, 8.63, 41.44], [0.82, 10.58, 41.47], [0.86, 8.63, 41.47], [5.05, 10.58, 40.03], [2.29, 10.58, 40.24], [0.83, 8.63, 38.82], [3.56, 10.58, 38.82], [3.56, 8.63, 38.82], [2.19, 10.58, 37.51], [4.93, 10.58, 37.51], [3.56, 8.63, 36.19], [0.83, 10.58, 36.19], [0.83, 8.63, 36.19], [4.93, 10.58, 34.87], [2.19, 10.58, 34.87], [0.83, 8.63, 33.55], [3.56, 10.58, 33.55], [3.56, 8.63, 33.55], [2.29, 10.58, 32.09], [5.04, 10.6, 32.32], [3.55, 8.56, 30.96], [0.79, 10.55, 30.84], [0.77, 8.63, 30.91], [4.78, 10.79, 29.74], [1.97, 10.71, 29.23], [0.48, 8.67, 27.37], [3.58, 10.52, 28.47], [3.65, 8.68, 28.53], [4.61, 10.74, 27.01], [5.17, 14.49, 45.08], [0.66, 12.54, 44.15], [3.7, 14.49, 43.98], [3.51, 12.53, 44.05], [2.06, 14.49, 43.02], [4.78, 14.49, 42.54], [3.51, 12.54, 41.44], [0.82, 14.49, 41.47], [0.86, 12.53, 41.47], [5.05, 14.49, 40.03], [2.29, 14.49, 40.24], [0.83, 12.54, 38.82], [3.56, 14.49, 38.82], [3.56, 12.54, 38.82], [2.19, 14.49, 37.51], [4.93, 14.49, 37.51], [3.56, 12.54, 36.19], [0.83, 14.49, 36.19], [0.83, 12.54, 36.19], [4.93, 14.49, 34.87], [2.19, 14.49, 34.87], [0.83, 12.54, 33.55], [3.56, 14.49, 33.55], [3.56, 12.54, 33.55], [2.27, 14.48, 32.2], [5.02, 14.53, 32.34], [3.49, 12.58, 30.87], [0.83, 14.49, 30.96], [0.85, 12.6, 30.9], [4.81, 14.67, 29.83], [2.07, 14.55, 29.47], [0.62, 12.67, 28.21], [3.75, 14.62, 28.3], [3.54, 12.79, 28.33], [5.34, 14.66, 27.35], [5.17, 18.4, 45.08], [0.66, 16.45, 44.15], [3.7, 18.4, 43.98], [3.51, 16.44, 44.05], [2.06, 18.4, 43.02], [4.78, 18.39, 42.54], [3.51, 16.45, 41.44], [0.82, 18.4, 41.47], [0.86, 16.44, 41.47], [5.05, 18.4, 40.03], [2.29, 18.4, 40.24], [0.83, 16.44, 38.82], [3.56, 18.4, 38.82], [3.56, 16.44, 38.82], [2.19, 18.4, 37.51], [4.93, 18.4, 37.51], [3.56, 16.44, 36.19], [0.83, 18.4, 36.19], [0.83, 16.44, 36.19], [4.93, 18.4, 34.87], [2.19, 18.4, 34.87], [0.83, 16.44, 33.55], [3.56, 18.4, 33.55], [3.56, 16.44, 33.55], [2.28, 18.45, 32.17], [5.02, 18.35, 32.35], [3.56, 16.42, 31.01], [0.83, 18.4, 30.96], [0.98, 16.46, 31.02], [4.87, 18.19, 29.8], [2.09, 18.46, 29.4], [0.88, 16.41, 28.47], [3.73, 18.36, 28.44], [3.39, 16.49, 28.25], [5.17, 18.31, 27.22]], "relaxed_positions_A": [[3.65, 7.04, 7.31], [0.16, 5.18, 6.76], [5.08, 6.28, 7.95], [2.81, 11.96, 8.93], [0.2, 2.27, 8.75], [0.63, 7.69, 8.46], [0.79, 13.96, 8.62], [3.6, 3.03, 9.02], [1.78, 5.24, 8.93], [1.47, 10.36, 9.1], [4.47, 0.55, 9.24], [1.57, 0.43, 9.12], [4.08, 10.3, 9.19], [2.61, 8.44, 9.22], [0.21, 18.34, 9.48], [4.46, 5.44, 9.5], [4.04, 15.3, 9.54], [2.77, 4.37, 10.01], [5.34, 14.27, 10.06], [1.31, 3.13, 10.55], [2.8, 0.66, 10.87], [1.83, 12.81, 10.81], [5.44, 10.23, 10.88], [1.53, 8.38, 11.21], [4.36, 18.23, 11.23], [1.62, 18.22, 11.19], [4.28, 8.36, 11.27], [4.47, 12.76, 10.64], [0.66, 15.28, 11.35], [4.13, 3.13, 11.51], [2.78, 5.42, 11.49], [0.52, 1.04, 11.81], [3.26, 10.81, 11.86], [2.86, 16.43, 11.8], [0.1, 6.64, 11.77], [2.79, 12.48, 12.33], [0.07, 2.75, 12.45], [2.8, 8.71, 13.01], [0.03, 18.65, 13.07], [0.58, 4.41, 13.01], [3.45, 14.11, 12.83], [0.51, 9.78, 13.41], [1.47, 12.21, 13.45], [3.34, 19.48, 13.45], [2.03, 2.37, 13.52], [1.55, 6.95, 13.53], [4.35, 16.72, 13.55], [1.61, 16.67, 13.61], [4.28, 6.89, 13.62], [2.75, 5.15, 13.89], [0.08, 14.91, 13.91], [4.77, 2.1, 13.91], [4.2, 11.83, 14.0], [2.84, 1.27, 14.65], [0.1, 11.0, 14.74], [1.47, 0.44, 15.39], [2.81, 16.9, 15.48], [2.03, 10.17, 15.48], [0.02, 7.12, 15.5], [1.55, 5.38, 15.78], [4.35, 15.14, 15.78], [1.61, 15.09, 15.85], [4.28, 5.32, 15.86], [4.77, 9.9, 15.88], [0.6, 12.32, 15.95], [4.2, 0.06, 15.95], [3.25, 2.49, 15.99], [0.6, 17.61, 16.22], [3.25, 7.83, 16.29], [2.81, 13.27, 16.34], [0.02, 3.49, 16.35], [2.84, 9.52, 16.93], [0.1, 19.22, 17.0], [2.75, 5.72, 17.58], [0.08, 15.47, 17.59], [0.51, 1.38, 17.64], [3.34, 11.13, 17.71], [0.51, 6.71, 17.94], [1.47, 9.14, 17.98], [3.34, 16.42, 17.98], [2.03, 18.84, 18.05], [1.55, 3.88, 18.07], [4.35, 13.65, 18.08], [1.61, 13.6, 18.15], [4.28, 3.82, 18.15], [2.75, 2.08, 18.43], [0.08, 11.84, 18.44], [4.77, 18.57, 18.44], [4.2, 8.77, 18.54], [2.84, 17.74, 19.19], [0.1, 7.93, 19.28], [1.47, 16.91, 19.93], [2.81, 13.83, 20.02], [2.03, 7.1, 20.02], [0.02, 4.05, 20.04], [1.55, 2.31, 20.31], [4.35, 12.07, 20.32], [1.63, 12.05, 20.45], [4.31, 2.25, 20.33], [4.78, 6.86, 20.44], [0.59, 9.27, 20.45], [4.18, 16.48, 20.45], [3.3, 18.98, 20.48], [0.65, 14.61, 21.08], [3.34, 4.74, 20.67], [2.8, 10.22, 21.04], [5.48, 0.37, 20.75], [2.83, 6.37, 21.41], [5.45, 16.21, 21.67], [2.81, 2.57, 22.1], [0.13, 12.3, 22.2], [0.42, 17.96, 22.04], [3.27, 7.88, 22.36], [0.75, 3.46, 23.25], [1.42, 5.74, 22.27], [3.31, 13.46, 22.73], [1.71, 16.01, 23.12], [1.58, 0.78, 22.64], [4.33, 10.51, 22.67], [1.53, 10.49, 22.77], [4.36, 0.8, 22.56], [2.65, 18.37, 22.97], [0.11, 8.77, 22.89], [4.46, 15.9, 23.09], [4.21, 5.47, 23.01], [2.47, 14.55, 23.91], [0.18, 5.06, 23.91], [1.12, 13.57, 24.43], [3.79, 10.69, 25.4], [2.15, 4.54, 25.61], [0.09, 0.85, 24.32], [1.27, 18.53, 24.71], [4.85, 8.99, 24.92], [2.46, 9.32, 26.3], [4.08, 18.7, 24.7], [4.81, 4.46, 25.47], [0.82, 6.58, 24.54], [3.24, 15.05, 25.4], [3.22, 2.15, 24.64], [3.22, 7.3, 25.61], [5.25, 17.12, 25.34], [3.3, 3.24, 25.98], [2.1, 6.73, 27.4], [2.2, 2.45, 27.27], [5.25, 2.62, 45.25], [0.74, 0.67, 44.32], [3.78, 2.62, 44.15], [3.59, 0.66, 44.22], [2.14, 2.62, 43.18], [4.85, 2.61, 42.7], [3.59, 0.67, 41.61], [0.9, 2.62, 41.63], [0.94, 0.66, 41.64], [5.13, 2.62, 40.19], [2.36, 2.62, 40.41], [0.9, 0.66, 38.99], [3.64, 2.62, 38.99], [3.64, 0.66, 38.99], [2.27, 2.62, 37.67], [5.01, 2.62, 37.67], [3.64, 0.66, 36.36], [0.9, 2.62, 36.36], [0.9, 0.66, 36.36], [5.01, 2.62, 35.04], [2.27, 2.62, 35.04], [0.9, 0.66, 33.72], [3.64, 2.62, 33.72], [3.64, 0.66, 33.72], [2.21, 2.52, 32.47], [4.96, 2.58, 32.35], [3.64, 0.69, 31.15], [0.94, 2.67, 31.08], [0.82, 0.61, 31.01], [5.15, 2.66, 29.68], [2.41, 2.48, 29.9], [0.84, 0.74, 28.49], [3.66, 2.55, 28.6], [3.81, 0.57, 28.61], [4.76, 2.55, 27.07], [5.25, 6.52, 45.25], [0.74, 4.58, 44.32], [3.78, 6.53, 44.15], [3.59, 4.57, 44.22], [2.14, 6.52, 43.18], [4.85, 6.52, 42.7], [3.59, 4.57, 41.61], [0.9, 6.52, 41.63], [0.94, 4.57, 41.64], [5.13, 6.52, 40.19], [2.36, 6.52, 40.41], [0.9, 4.57, 38.99], [3.64, 6.53, 38.99], [3.64, 4.57, 38.99], [2.27, 6.53, 37.67], [5.01, 6.53, 37.67], [3.64, 4.57, 36.36], [0.9, 6.53, 36.36], [0.9, 4.57, 36.36], [5.01, 6.53, 35.04], [2.27, 6.53, 35.04], [0.9, 4.57, 33.72], [3.64, 6.53, 33.72], [3.64, 4.57, 33.72], [2.15, 6.63, 32.5], [4.91, 6.53, 32.3], [3.66, 4.59, 31.01], [0.93, 6.48, 31.02], [0.99, 4.55, 31.22], [5.2, 6.33, 29.58], [2.5, 6.5, 29.98], [0.62, 4.77, 27.77], [3.59, 6.56, 28.52], [3.57, 4.51, 28.36], [4.72, 6.77, 27.08], [5.25, 10.43, 45.25], [0.74, 8.48, 44.32], [3.78, 10.43, 44.15], [3.59, 8.48, 44.22], [2.14, 10.43, 43.18], [4.85, 10.43, 42.7], [3.59, 8.48, 41.61], [0.9, 10.43, 41.63], [0.94, 8.48, 41.64], [5.13, 10.43, 40.19], [2.36, 10.43, 40.41], [0.9, 8.48, 38.99], [3.64, 10.43, 38.99], [3.64, 8.48, 38.99], [2.27, 10.43, 37.67], [5.01, 10.43, 37.67], [3.64, 8.48, 36.36], [0.9, 10.43, 36.36], [0.9, 8.48, 36.36], [5.01, 10.43, 35.04], [2.27, 10.43, 35.04], [0.9, 8.48, 33.72], [3.64, 10.43, 33.72], [3.64, 8.48, 33.72], [2.34, 10.4, 32.28], [5.09, 10.47, 32.45], [3.62, 8.43, 31.13], [0.87, 10.44, 31.03], [0.81, 8.52, 30.93], [4.9, 10.74, 29.87], [2.08, 10.5, 29.46], [0.75, 8.51, 28.2], [3.69, 10.44, 28.59], [3.77, 8.57, 28.76], [4.93, 10.58, 27.24], [5.25, 14.34, 45.25], [0.74, 12.39, 44.32], [3.78, 14.34, 44.15], [3.59, 12.38, 44.22], [2.14, 14.34, 43.18], [4.85, 14.34, 42.7], [3.59, 12.39, 41.61], [0.9, 14.34, 41.63], [0.94, 12.39, 41.64], [5.13, 14.34, 40.19], [2.36, 14.34, 40.41], [0.9, 12.39, 38.99], [3.64, 14.34, 38.99], [3.64, 12.39, 38.99], [2.27, 14.34, 37.67], [5.01, 14.34, 37.67], [3.64, 12.39, 36.36], [0.9, 14.34, 36.36], [0.9, 12.39, 36.36], [5.01, 14.34, 35.04], [2.27, 14.34, 35.04], [0.9, 12.39, 33.72], [3.64, 14.34, 33.72], [3.64, 12.39, 33.72], [2.36, 14.35, 32.35], [5.1, 14.36, 32.49], [3.59, 12.41, 31.11], [0.92, 14.33, 31.12], [1.0, 12.43, 31.11], [4.86, 14.35, 29.98], [2.14, 14.38, 29.61], [0.82, 12.48, 28.41], [3.8, 14.38, 28.48], [3.4, 12.54, 28.33], [5.37, 14.42, 27.51], [5.25, 18.25, 45.25], [0.74, 16.3, 44.32], [3.78, 18.25, 44.15], [3.59, 16.29, 44.22], [2.14, 18.25, 43.18], [4.85, 18.25, 42.7], [3.59, 16.3, 41.61], [0.9, 18.25, 41.63], [0.94, 16.29, 41.64], [5.13, 18.25, 40.19], [2.36, 18.25, 40.41], [0.9, 16.29, 38.99], [3.64, 18.25, 38.99], [3.64, 16.29, 38.99], [2.27, 18.25, 37.67], [5.01, 18.25, 37.67], [3.64, 16.29, 36.36], [0.9, 18.25, 36.36], [0.9, 16.29, 36.36], [5.01, 18.25, 35.04], [2.27, 18.25, 35.04], [0.9, 16.29, 33.72], [3.64, 18.25, 33.72], [3.64, 16.29, 33.72], [2.36, 18.28, 32.3], [5.1, 18.21, 32.48], [3.64, 16.26, 31.15], [0.9, 18.24, 31.09], [1.01, 16.29, 31.11], [4.94, 18.04, 29.92], [2.15, 18.3, 29.48], [0.92, 16.24, 28.57], [3.81, 18.2, 28.56], [3.48, 16.28, 28.42], [5.21, 18.14, 27.3]], "largest_force_eV_per_A": 0.053}, "notes_on_the_results": {"warnings": ["Bi₂MoO₆'s bare levels, and so the dipole, are those of its partly filled plane, and may be far from a real surface's. So may the line-up, where the crystals hardly bond.", "LaAlO₃'s bare levels, and so the dipole, are those of its partly filled plane, and may be far from a real surface's. So may the line-up, where the crystals hardly bond.", "The joined cell has rearranged, moving an atom of O in Bi₂MoO₆ by 2.2 Å, and another search could end elsewhere.", "The crystals have begun to react or mix, and the values include that. These atoms have lost at least half of their shortest bonds to their own crystal, and are bonded to the other: 1 O of Bi₂MoO₆ (from Mo to Al).", "Alone, the slab of Bi₂MoO₆ has rearranged, moving an atom of O by 1.4 Å, much as in the joined cell. Its bare levels are that slab's, and the work is measured against it.", "In the joined cell, through much of the slab of Bi₂MoO₆, some distances between neighbours have changed by about 0.4 Å beyond any strain, so it may no longer have the structure that is named."]}, "run_times": ["structure search with the learned potential PET-MAD and D3 (319 atoms): 1,539 s on 16 vCPUs (Intel Xeon).", "r²SCAN+rVV10 potentials and edges of a bulk crystal in our DFT code, 2 runs (5 to 36 atoms): 4 to 11 s each on 16 vCPUs (AMD EPYC).", "HSE06 band edges of a bulk crystal in our DFT code (36 atoms): 47 s on 60 vCPUs (AMD EPYC).", "HSE06 band edges of a bulk crystal in our DFT code (5 atoms): 5 s on 16 vCPUs (AMD EPYC).", "r²SCAN+rVV10 relaxation of a slab in our DFT code, 3 runs (319 atoms): 1,689 to 3,202 s each on 60 vCPUs (AMD EPYC, Intel Xeon).", "r²SCAN+rVV10 single point of a slab in our DFT code, 2 runs (319 atoms): 276 to 323 s each on 60 vCPUs (AMD EPYC).", "r²SCAN+rVV10 relaxation of a slab in our DFT code, 3 runs (144 to 175 atoms): 217 to 261 s each on 16 vCPUs (AMD EPYC, Intel Xeon).", "r²SCAN+rVV10 single point of a slab in our DFT code, 3 runs (144 to 175 atoms): 114 to 177 s each on 16 vCPUs (AMD EPYC)."]}